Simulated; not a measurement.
{"material": "P-3m1 Ge₂Sb₂Te₅(0001) on P6₃/mmc MnTe(0001)", "family": "junctions of semiconductors and insulators", "design": {"substrate": "MnTe", "film": "Ge2Sb2Te5", "fit": 1}, "method": "One abrupt interface between two stoichiometric slabs in vacuum, at 0 K, with the film strained to the substrate. Indices are on the axes of each space group's standard setting. Each crystal was relaxed beforehand in r²SCAN+rVV10 in VASP. The learned potential PET-MAD ranked its faces and endings, and with D3 chose the arrangement, and but for magnetic metals and some other magnets set the film's thinning and inner displacements and each slab's far face, which DFT holds as they are. r²SCAN+rVV10 in our DFT code (PAW, 480 eV, dipole correction) relaxed up to 6 Å on each side of the interface, and the same atoms of each slab alone, for up to three pairs of endings. The values are those of the pair with the highest work of separation less the cost of its two cuts, which is the potential's less what the bare slabs gain in DFT. Band edges are those of the unstrained bulk crystals in HSE06, plus any spin–orbit shift from r²SCAN in VASP, lined up by the atoms' potentials in each slab's middle, and followed to the interface along any field there.", "check_against_measurements": {"summary": "The valence offsets were compared with published measurements on 103 pairs, whatever face was measured, and the conduction offsets on 40, many of them derived from measured gaps. They were 0.91 and 0.93 eV off (root mean square). Half of the valence offsets were within 0.38 eV, but 19 missed by over 1 eV, and the worst by 3.9 eV. Sorted afterwards, those with a face that is said to be made neutral by a partly filled plane, or with a warning of a field, did no better than predicting no change, and those with a gap of over 6 eV were about 1.2 eV off. The work and the dipole are unchecked. About a fifth of the library was added after this comparison: most of its magnets, ordered alloys and semimetals, every crystal of over 24 atoms, and those with Pr, Nd or a noble gas.", "properties": {"valence offset": {"bar": "missed, with a mean error in a change of 0.92 eV, against a bar of 0.35 and 1.76 for predicting no change", "least_change_taken_as_resolved": "0.95 eV"}, "conduction offset": {"bar": "missed, with a mean error in a change of 0.70 eV, against a bar of 0.35 and 1.42 for predicting no change", "least_change_taken_as_resolved": "0.95 eV"}}}, "warnings": ["Spin–orbit coupling may close or invert Ge₂Sb₂Te₅'s gap, which these edges don't allow for, so they may be out by a few tenths of an eV.", "HSE06 can miss a magnet's gap by over 1 eV. It makes those of iron(III)'s and chromium(III)'s oxides too wide, and those of manganese(II)'s compounds too narrow.", "Ge₂Sb₂Te₅ is a small ordered cell, which stands for a crystal whose mixed atoms are usually disordered. Its gap and band edges may differ from a random one's by a few tenths of an eV.", "Nothing tests how far the two crystals would react in time, or whether this interface could be grown. Other faces, endings or oxygen contents can give very different values."], "caution": "Some of these results are doubtful; see the notes after them.", "substrate": {"formula": "MnTe", "space_group": "P6_3/mmc", "lattice_lengths_A": [4.113, 4.113, 6.571], "face": "(0001)", "cells_in_the_ending": 2, "outer_planes_before_relaxing": "Te, Mn₂ at 1.6 Å", "on_the_relaxed_bare_face": "each element's outermost atom lies at a depth of 0.0 Å for Te and 1.5 Å for Mn", "space_group_note": "The group is that without the spins. The cell was relaxed in a magnetic order of lower symmetry.", "hse06_gap_eV": 1.07, "r2scan_rvv10_gap_without_spin_orbit_coupling_eV": 0.75, "spin_orbit_coupling_included": true, "bare_ionisation_energy_eV": 5.46, "bare_electron_affinity_eV": 4.4}, "film": {"formula": "Ge2Sb2Te5", "space_group": "P-3m1", "lattice_lengths_A": [4.243, 4.243, 17.33], "face": "(0001)", "cells_in_the_ending": 1, "outer_planes_before_relaxing": "Te, Sb at 1.7 Å", "on_the_relaxed_bare_face": "each element's outermost atom lies at a depth of 0.0 Å for Te, 1.8 Å for Sb and 5.5 Å for Ge", "note": "The lattice lengths are the unstrained crystal's, and the bare levels the strained film's.", "hse06_gap_eV": 0.33, "r2scan_rvv10_gap_without_spin_orbit_coupling_eV": 0.37, "spin_orbit_coupling_included": true, "bare_ionisation_energy_eV": 4.54, "bare_electron_affinity_eV": 4.2}, "fit": "2 cells of Ge₂Sb₂Te₅(0001) on 2 of MnTe(0001), with [11-20] along [2-1-10], in 29.3 Å² and 64 atoms; the film is strained by −3.1% and −3.1% in the plane and +3.2% along its normal", "values": {"valence_offset_eV": 0.65, "conduction_offset_eV": -0.09, "work_of_separation_J_per_m2": 0.21, "shortest_distance_across_A": 4.04, "interface_dipole_eV": -0.28, "alignment": "between types I and II, as the two conduction edges are nearly level"}, "standard_errors": {}, "definitions": {"valence_offset_eV": "The film's valence edge less the substrate's.", "conduction_offset_eV": "The film's conduction edge less the substrate's.", "work_of_separation_J_per_m2": "The energy to part the interface into two relaxed slabs, with the film still strained.", "shortest_distance_across_A": "The shortest distance between an atom of the substrate and one of the film.", "interface_dipole_eV": "How far joining raises the film's levels against the substrate's, from where a common vacuum level puts them."}, "search": ["the learned potential PET-MAD, with D3's dispersion, relaxed 32 placings, and has a work of separation of 0.20 J/m² for this one", "MnTe(0001) is made neutral by a partly filled outer plane, and ends, before relaxing and in 2 cells of its face, in Te, Mn₂ at 1.6 Å", "Ge₂Sb₂Te₅ ends, before relaxing and in one cell of its face, in Te, Sb at 1.7 Å", "the potential has no spin, and was given Mg in place of Mn"], "other_endings": [], "bonding": "shortest distance across 4.04 Å (Te–Te, the film's atom first); contacts within 1.17 times their covalent radii and 0.7 Å of both atoms' shortest: none", "magnetism": ["bulk MnTe is antiferromagnetic, with 4.3 µB on Mn, which came lowest from 6 collinear starts in VASP's r²SCAN before it was relaxed, by 33 meV for each magnetic atom; longer and non-collinear orders weren't tried, and the real crystal's may differ", "in our DFT code's spheres, which differ from VASP's, its magnetic atoms nearest the interface have 4.3 to 4.4 µB on Mn, against 4.3 to 4.4 µB on Mn at the bare face; inside the slab they have 4.4 µB on Mn", "MnTe's cells are counted as magnetic ones, and its slab's moments needn't cancel", "MnTe's spin–orbit shifts are for one arbitrary direction of its spins", "with spins started as in the bulk, the joined cell has 10.0 µB, and its parts 10.0"], "moments_of_the_structures_atoms_bohr_magnetons": [0.01, 4.37, 4.46, -0.02, 0.03, -4.35, -4.42, 0.01, 0.0, 4.36, 4.36, -0.0, 0.0, -4.35, -4.35, -0.0, 0.0, 4.36, 4.35, 0.0, -0.0, -4.38, -4.3, -0.01, 0.03, 4.42, 4.32, 0.02, 0.0, 0.0, 0.0, 0.0, 0.0, 0.0, 0.0, 0.0, -0.0, 0.0, 0.0, 0.0, 0.0, 0.0, 0.0, 0.0, 0.0, -0.0, 0.0, 0.0, 0.0, 0.0, 0.0, 0.0, 0.0, 0.0, 0.0, 0.0, 0.0, 0.0, 0.0, 0.0, 0.0, 0.0, 0.0, -0.0], "structure": {"cell_A": [[-2.056, 3.562, 0.0], [-6.169, -3.562, 0.0], [0.0, 0.0, 76.8]], "symbols": "Te Mn Mn Te Te Mn Mn Te Te Mn Mn Te Te Mn Mn Te Te Mn Mn Te Te Mn Mn Te Te Mn Mn Te Te Sb Te Ge Te Ge Te Sb Te Te Sb Te Ge Te Ge Te Sb Te Te Sb Te Ge Te Ge Te Sb Te Te Sb Te Ge Te Ge Te Sb Te", "substrate_atoms": 28, "positions_from_the_learned_potential_A": [[-4.4, -2.54, 8.69], [-5.95, -3.43, 10.69], [-4.53, -0.23, 10.24], [-2.03, -1.17, 11.9], [-6.17, -1.19, 12.42], [-0.09, -0.05, 13.97], [-4.02, 0.06, 13.84], [-2.06, 1.19, 15.64], [-4.11, -2.37, 15.64], [0.0, 0.0, 17.28], [-4.11, 0.0, 17.28], [-4.11, 2.37, 18.93], [-6.17, -1.19, 18.93], [0.0, 0.0, 20.57], [-4.11, 0.0, 20.57], [-2.06, 1.19, 22.21], [-4.11, -2.37, 22.21], [0.0, 0.0, 23.86], [-4.11, 0.0, 23.86], [-4.11, 2.37, 25.5], [-6.17, -1.19, 25.5], [-0.08, -0.04, 27.27], [-4.03, 0.05, 27.15], [-2.06, 1.19, 29.25], [-4.1, -2.36, 28.73], [-5.77, -3.32, 30.86], [-4.28, -0.09, 30.42], [-5.87, -1.0, 32.4], [-5.59, -0.81, 68.11], [-3.53, -2.0, 66.34], [-5.58, -3.19, 64.26], [-5.58, -0.81, 62.56], [-3.53, -2.0, 60.79], [-5.58, -3.18, 59.02], [-5.58, -0.81, 57.31], [-3.53, -2.0, 55.21], [-5.58, -3.19, 53.45], [-5.58, -0.81, 50.24], [-3.53, -2.0, 48.48], [-5.58, -3.19, 46.39], [-5.58, -0.81, 44.68], [-3.53, -2.0, 42.91], [-5.58, -3.18, 41.14], [-5.58, -0.81, 39.44], [-3.52, -1.99, 37.34], [-5.6, -3.2, 35.61], [-1.47, -0.81, 68.11], [-1.47, 1.56, 66.34], [-3.53, 0.38, 64.26], [-1.47, -0.81, 62.56], [-1.47, 1.56, 60.79], [-3.52, 0.38, 59.02], [-1.47, -0.81, 57.31], [-1.47, 1.56, 55.21], [-3.52, 0.37, 53.45], [-1.47, -0.81, 50.24], [-1.47, 1.57, 48.48], [-3.53, 0.38, 46.39], [-1.47, -0.81, 44.68], [-1.47, 1.56, 42.91], [-3.52, 0.38, 41.14], [-1.48, -0.82, 39.46], [-1.47, 1.56, 37.35], [-3.51, 0.38, 35.57]], "relaxed_positions_A": [[-4.4, -2.54, 8.69], [-5.95, -3.43, 10.69], [-4.53, -0.23, 10.24], [-2.03, -1.17, 11.9], [-6.17, -1.19, 12.42], [-0.09, -0.05, 13.97], [-4.02, 0.06, 13.84], [-2.06, 1.19, 15.64], [-4.11, -2.37, 15.64], [0.0, 0.0, 17.28], [-4.11, 0.0, 17.28], [-4.11, 2.37, 18.93], [-6.17, -1.19, 18.93], [0.0, 0.0, 20.57], [-4.11, 0.0, 20.57], [-2.06, 1.19, 22.21], [-4.11, -2.37, 22.21], [0.0, 0.0, 23.86], [-4.11, 0.0, 23.86], [-4.11, 2.37, 25.5], [-6.17, -1.19, 25.5], [-0.09, -0.05, 27.27], [-4.03, 0.05, 27.12], [-2.07, 1.18, 29.13], [-4.09, -2.36, 28.64], [-5.76, -3.31, 30.73], [-4.28, -0.09, 30.27], [-5.86, -0.99, 32.22], [-5.58, -0.81, 68.1], [-3.52, -1.99, 66.33], [-5.58, -3.18, 64.25], [-5.57, -0.8, 62.55], [-3.52, -1.99, 60.78], [-5.57, -3.18, 59.01], [-5.57, -0.81, 57.3], [-3.52, -1.99, 55.2], [-5.57, -3.18, 53.44], [-5.57, -0.81, 50.23], [-3.52, -1.99, 48.47], [-5.57, -3.18, 46.38], [-5.57, -0.8, 44.67], [-3.52, -1.99, 42.9], [-5.57, -3.18, 41.13], [-5.58, -0.81, 39.4], [-3.53, -2.0, 37.32], [-5.6, -3.2, 35.59], [-1.46, -0.81, 68.1], [-1.46, 1.57, 66.33], [-3.52, 0.38, 64.25], [-1.46, -0.8, 62.55], [-1.46, 1.57, 60.78], [-3.52, 0.38, 59.01], [-1.46, -0.81, 57.3], [-1.46, 1.57, 55.2], [-3.51, 0.38, 53.44], [-1.46, -0.81, 50.23], [-1.46, 1.57, 48.47], [-3.52, 0.38, 46.38], [-1.46, -0.8, 44.67], [-1.46, 1.57, 42.9], [-3.52, 0.38, 41.13], [-1.47, -0.82, 39.42], [-1.48, 1.55, 37.35], [-3.52, 0.38, 35.55]], "largest_force_eV_per_A": 0.066}, "notes_on_the_results": {"warnings": ["MnTe's bare levels, and so the dipole, are those of its partly filled plane, and may be far from a real surface's. So may the line-up, where the crystals hardly bond."]}, "run_times": ["structure search with the learned potential PET-MAD and D3 (64 atoms): 95 s on 16 vCPUs (AMD EPYC).", "r²SCAN+rVV10 potentials and edges of a bulk crystal in our DFT code, 2 runs (4 to 9 atoms): 6 to 9 s each on 16 vCPUs (AMD EPYC).", "HSE06 band edges of a bulk crystal in our DFT code, 2 runs (4 to 9 atoms): 14 to 17 s each on 16 vCPUs (AMD EPYC).", "r²SCAN+rVV10 relaxation of a slab in our DFT code, 3 runs (28 to 64 atoms): 53 to 553 s each on 16 vCPUs (Intel Xeon).", "r²SCAN+rVV10 single point of a slab in our DFT code, 3 runs (28 to 64 atoms): 49 to 444 s each on 16 vCPUs (AMD EPYC, Intel Xeon)."]}